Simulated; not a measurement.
{"series": "Adsorption of NH3 on layered materials", "what_changes": "the material", "about": "These values are gathered from the members' own records, and the series may have further members that aren't given here. A pair of members is compared in the methods that have both. The methods disagree on it if two put it in opposite orders, each by more than any stated margin, and it's otherwise too close to tell if one is within that margin. Signs are counted likewise. A percentage is null where the mean size is within the margin. Agreement between methods doesn't show that they're right.", "quantities": [{"quantity": "adsorption energy, in eV", "methods_and_checks": ["Plane-wave PAW DFT, with one adsorbate in a periodic slab's cell. A learned potential proposed the poses, r²SCAN+rVV10 relaxed the best, and the other functionals took its lowest structure, which they relaxed again on metals and left as it was elsewhere, so another form may be lower in them. Each value is for the lowest structure found in which the adsorbate stays whole, counted from the clean slab and the free adsorbate, and is negative for binding. A member that reacted in every start, or in effect in its lowest structure, is missing. Reactions weren't searched for and no barrier was calculated, so a member with no remark on a lower product may be only metastable too. Members can also differ in their cell, as each one's coverage shows, and unlike surfaces in their slab's thickness and in how fully they're ended."], "members": [{"member": "a free sheet of graphene", "note": "0.8 per nm²; no bond to the surface", "r²SCAN+rVV10": -0.14, "rev-vdW-DF2": -0.13, "RPBE-D3": -0.14}, {"member": "graphite(0001)", "note": "0.8 per nm²; no bond to the surface", "r²SCAN+rVV10": -0.15, "rev-vdW-DF2": -0.13, "RPBE-D3": -0.15}, {"member": "a free monolayer of h-BN", "note": "0.7 per nm²; no bond to the surface; its class is unchecked against measurements", "r²SCAN+rVV10": -0.15, "rev-vdW-DF2": -0.13, "RPBE-D3": -0.13, "HSE06-D3": -0.13, "ωB97M-V": -0.15}, {"member": "a free monolayer of MoS₂", "note": "0.7 per nm²; no bond to the surface; its class is unchecked against measurements", "r²SCAN+rVV10": -0.17, "rev-vdW-DF2": -0.17, "RPBE-D3": -0.15, "HSE06-D3": -0.19, "ωB97M-V": -0.18}, {"member": "a free monolayer of MoSe₂", "note": "0.7 per nm²; no bond to the surface; its class is unchecked against measurements", "r²SCAN+rVV10": -0.17, "rev-vdW-DF2": -0.16, "RPBE-D3": -0.16, "HSE06-D3": -0.2, "ωB97M-V": -0.19}, {"member": "a free monolayer of WS₂", "note": "0.7 per nm²; no bond to the surface; its class is unchecked against measurements", "r²SCAN+rVV10": -0.16, "rev-vdW-DF2": -0.16, "RPBE-D3": -0.15, "HSE06-D3": -0.19, "ωB97M-V": -0.17}, {"member": "a free monolayer of WSe₂", "note": "0.7 per nm²; no bond to the surface; its class is unchecked against measurements", "r²SCAN+rVV10": -0.16, "rev-vdW-DF2": -0.15, "RPBE-D3": -0.15, "HSE06-D3": -0.2, "ωB97M-V": -0.18}], "agreement": {"margin": 0.05, "all methods": {"on_each_member's_sign": {"agree": 7, "disagree": 0}, "on_each_pair's_order": {"agree": 0, "disagree": 0, "too_close_to_tell": 21}}, "rev-vdW-DF2 against r²SCAN+rVV10": {"on_each_member's_sign": {"agree": 7, "disagree": 0}, "on_each_pair's_order": {"agree": 0, "disagree": 0, "too_close_to_tell": 21}, "mean_difference": 0.01, "mean_absolute_difference_as_percent_of_the_mean_size": 6.4, "mean_absolute_difference_in_changes_between_members_as_percent_of_their_mean_size": null}, "RPBE-D3 against r²SCAN+rVV10": {"on_each_member's_sign": {"agree": 7, "disagree": 0}, "on_each_pair's_order": {"agree": 0, "disagree": 0, "too_close_to_tell": 21}, "mean_difference": 0.01, "mean_absolute_difference_as_percent_of_the_mean_size": 6.4, "mean_absolute_difference_in_changes_between_members_as_percent_of_their_mean_size": null}, "HSE06-D3 against r²SCAN+rVV10": {"on_each_member's_sign": {"agree": 5, "disagree": 0}, "on_each_pair's_order": {"agree": 0, "disagree": 0, "too_close_to_tell": 10}, "mean_difference": -0.02, "mean_absolute_difference_as_percent_of_the_mean_size": 17.3, "mean_absolute_difference_in_changes_between_members_as_percent_of_their_mean_size": null}, "ωB97M-V against r²SCAN+rVV10": {"on_each_member's_sign": {"agree": 5, "disagree": 0}, "on_each_pair's_order": {"agree": 0, "disagree": 0, "too_close_to_tell": 10}, "mean_difference": -0.012, "mean_absolute_difference_as_percent_of_the_mean_size": 7.4, "mean_absolute_difference_in_changes_between_members_as_percent_of_their_mean_size": null}}}]}